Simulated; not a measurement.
{"formula": "ScTa6Sn6", "space_group": "P6/mmm", "property": "plasma frequency and Fermi velocity", "method": {"name": "r²SCAN", "program": "The DFT code and BoltzTraP2 26.3.1", "known_error": "In our tests on 28 metals, its plasma frequencies missed the measured ones by 13% in the median and were mostly too high, most of all in the magnets Fe and FeSn, at 1.7 and 2.6 times the measured."}, "notes": ["BoltzTraP2 interpolated the bands from 448 irreducible k-points. The sums over the Fermi surface are at 300 K, without spin–orbit coupling. The plasma frequency is Drude's, unscreened. All electrons are taken to have one mean free path λ, which isn't calculated. Correlations that make electrons heavier are left out."], "values": {"plasma_frequency_eV": 2.32, "rms_fermi_velocity_1e5_m_per_s": 5.04, "resistivity_times_mean_free_path_1e-16_ohm_m2": 48.7, "lowest_plasma_frequency_eV": 2.31, "highest_plasma_frequency_eV": 2.33, "resistivity_times_mean_free_path_along_best_axis_1e-16_ohm_m2": 44.7, "resistivity_times_mean_free_path_along_worst_axis_1e-16_ohm_m2": 51.0}, "structure": {"cell": {"a": 5.726, "c": 9.583}, "sites": [["Sc", "1a", 0, 0, 0], ["Ta", "6i", 0.5, 0, 0.2486], ["Sn", "2c", "1/3", "2/3", 0], ["Sn", "2d", "1/3", "2/3", 0.5], ["Sn", "2e", 0, 0, 0.3171]], "relaxed_in": "r²SCAN", "starting_structure": "a guess, made by putting other elements into another crystal's structure, and relaxing or resizing it with learned potentials"}, "ground_state": {"method": "r²SCAN", "program": "dft", "energy_above_hull_meV_per_atom": 0, "magnetic_order": "none"}, "notes_on_the_results": {"notes": ["The plasma frequency is 2.31 eV in the ab plane and 2.33 along c, with a root mean square of 2.32. On their own k-mesh, these sums have 0.17 states per eV and atom at the Fermi level.", "The resistivity times λ is 51.0 × 10⁻¹⁶ Ω m² in the ab plane and 44.7 along c, with a harmonic mean of 48.7."]}, "run_times": {"this_property": ["r²SCAN single point with band energies (13 atoms, 196 k-points, bands at 30 k-points): 20 s on 4 vCPUs (AMD EPYC).", "r²SCAN single point with band energies, 6 runs (13 atoms, 196 k-points): from 10 s (bands at 76 k-points) to 30 s (bands at 320 k-points) on 16 vCPUs (AMD EPYC), summing to 2.2 min.", "BoltzTraP2, band interpolation and Boltzmann transport, 4 runs (13 atoms): from 3 s (6 bands, 30 irreducible k-points) to 6 s (7 bands, 448 irreducible k-points) on 4 vCPUs (AMD EPYC), summing to 15 s.", "Together these used 37 vCPU-minutes."]}}